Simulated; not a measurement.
{"property": "nucleation of a metal on a surface: a small cluster, flat against heaped", "metal": "Ti", "atoms": 4, "substrate": "bare θ-TaN(0001), ending in Ta", "series": ["Ti clusters on bare θ-TaN(0001), ending in Ta, by the number of atoms", "Clusters of 4 atoms on bare θ-TaN(0001), ending in Ta, by the metal", "Clusters of 4 Ti atoms, by the substrate"], "slab": "The slab was cut from the bulk crystal, with 7 atomic layers, and Ta outermost on both sides. The lowest 3 are held at the bulk's places. Its cell has 84 atoms. θ-TaN has the structure of WC, and isn't the usual hexagonal phase, ε. Barrier films are mostly cubic or amorphous.", "method": "Plane-wave PAW DFT, with a dipole correction, a 3×3 k-mesh and 0.15 eV of Gaussian smearing, from which the energies are extrapolated to none. PBEsol (cutoff 510 eV) chose the structures. r²SCAN+rVV10 (510 eV) and RPBE (510 eV) relaxed those again wherever they give a value, with no wider search. All are on r²SCAN+rVV10's lattice. In the DFT code each final energy had a search for lower electronic states with collinear spins, which doesn't try every magnetic order. There is no spin–orbit, zero-point or thermal term, and no vibrations were calculated. The free atom is in each method's lowest state, which needn't be the real atom's.", "search": "The learned potentials PET-MAD-S v1.6.0 and PET-OMat-S v1.0.0 (with D3) and a third one relaxed 450 random, grown and altered starts, and any that split or came within 4.3 Å of its periodic image was dropped. PBEsol at 450 eV on a 2×2 k-mesh shifted off Γ began to relax 18 of their low structures, and went on with 7, of which 2 had the full settings. A potential also chose some of the relaxations' steps, but every structure here ends on DFT's own forces (at most 0.06 eV/Å, or 0.08 in the other relaxed methods).", "definitions": "A cluster is heaped if an atom sits on top of others, or stands over 1.2 Å above one and clearly further from the slab, so an upright one counts. Any other is called flat, and can be tilted, puckered or even three-dimensional. Either may be a saddle. One under which a bond of the slab has parted counts apart, as reacted. Reactions, alloying and defects weren't searched for. But for their difference, the energies are of the lower of flat and heaped, and a positive binding is a gain.", "known_errors": "This method missed our own marks against measurements. In r²SCAN+rVV10, dimers' binding on metals had a median error of 47% (0.09 eV; always guessing the measured median gives 34%), too strong in 6 of 14, with the right sign in 10 of 11 changes over 0.1 eV. Lone atoms' binding, nearly all on metals, had a median error of 26% (0.53 eV; always guessing the measured median gives 15%), too strong in 21 of 26, with the right sign in 48 of 62 changes over 0.1 eV. Whether the flat cluster of six is the lower gave the observed wetting in 50 of 59 pairs, and wrongly said 'wets' in 9 and 'does not wet' in 0, while guessing that metals alone are wetted gets 50. No nitride, silica or passivated face was among these. A search of twice the effort from another seed, on 25 random pairs of this sort, ended over 0.1 eV lower for 8 of 129 structures and as much higher for 1 (by at most 1.2 eV, or 11% of that one's binding against free atoms). It found 6 forms that the first hadn't, and missed 3. With a denser mesh (and a metal one layer thicker) or a wider sheet, the binding per atom of 12 clusters of four against free atoms moved by at most 0.09 eV (2%). Heaped less flat moved by at most 0.11 eV (10% of its mean size), but for one case whose new search missed the lowest heap, by 2.0 eV.", "doubts": ["Some of these results are doubtful; see the notes after them."], "energies_eV": {"heaped less flat, for the whole cluster (positive if flat is lower)": {"PBEsol": 2.25, "r²SCAN+rVV10": 2.77, "RPBE": 2.21}, "binding per atom, against lone adatoms": {"PBEsol": 0.18, "r²SCAN+rVV10": -0.14, "RPBE": 0.02}, "binding of the last atom, against a lone adatom": {"PBEsol": 0.06, "r²SCAN+rVV10": -0.28, "RPBE": -0.18}, "energy per atom over the bulk metal": {"PBEsol": -0.03, "r²SCAN+rVV10": -0.22, "RPBE": -0.07}, "binding per atom, against free atoms": {"PBEsol": 5.85, "r²SCAN+rVV10": 5.09, "RPBE": 4.88}, "binding against two clusters, of 2 and 2 atoms": {"PBEsol": 0.39, "r²SCAN+rVV10": 0.56, "RPBE": 0.37}}, "agreement_on_the_sign": {"heaped less flat, for the whole cluster (positive if flat is lower)": "all 3 methods agree", "binding per atom, against lone adatoms": "the methods disagree"}, "structures_in_PBEsol": {"surface_cell_ang": [[10.15, 0.0], [-5.07, 8.79]], "flat": {"shape": "planar", "raised_atoms": 0, "distances_between_neighbours_ang": [2.59, 2.61, 2.76, 2.89, 2.91], "each_atom's_nearest_in_the_slab_ang": ["Ta 2.65, Ta 2.70, Ta 2.87", "Ta 2.66, Ta 2.78", "Ta 2.66, Ta 2.68, Ta 2.88", "Ta 2.63, Ta 2.76"], "heights_over_the_clean_slab's_highest_atom_but_H_ang": [2.12, 2.28, 2.14, 2.23], "largest_move_of_a_slab_atom_but_H_ang": 0.06, "bader_charge_e": 1.4, "atoms'_Hirshfeld_moments_muB": [0.0, 0.3, -0.1, 0.2], "moment_of_the_cell_muB": 0.5, "work_function_eV": 3.2, "binding_within_the_cluster_lifted_off_and_frozen_eV": 8.69, "binding_of_that_frozen_cluster_to_the_slab_eV": 14.71, "distance_to_its_periodic_image_ang": 5.6, "atoms_from_its_middle_ang": ["Ti 1.61 1.75 -0.08", "Ti -1.13 0.80 0.09", "Ti -1.60 -1.76 -0.05", "Ti 1.12 -0.79 0.04"], "nearest_slab_atoms_ang": ["Ta -0.04 -1.48 -2.21", "Ta 2.57 2.95 -2.23", "Ta -2.57 -2.96 -2.22", "Ta 0.02 1.44 -2.23", "Ta 2.57 0.03 -2.16", "Ta -2.55 -0.03 -2.15", "Ta -2.54 2.91 -2.17"]}, "heaped": {"shape": "three-dimensional", "raised_atoms": 1, "distances_between_neighbours_ang": [2.37, 2.37, 2.37, 3.17, 3.18, 3.18], "each_atom's_nearest_in_the_slab_ang": ["Ta 3.64", "Ta 2.48, Ta 2.81", "Ta 2.47, Ta 2.81", "Ta 2.48, Ta 2.81"], "heights_over_the_clean_slab's_highest_atom_but_H_ang": [3.65, 2.14, 2.14, 2.14], "largest_move_of_a_slab_atom_but_H_ang": 0.07, "bader_charge_e": 1.22, "atoms'_Hirshfeld_moments_muB": [0.0, 0.0, 0.0, 0.0], "moment_of_the_cell_muB": 0.0, "work_function_eV": 3.45, "binding_within_the_cluster_lifted_off_and_frozen_eV": 9.29, "binding_of_that_frozen_cluster_to_the_slab_eV": 11.85, "distance_to_its_periodic_image_ang": 7.0, "atoms_from_its_middle_ang": ["Ti 0.00 0.00 1.13", "Ti -1.59 -0.92 -0.38", "Ti 0.00 1.83 -0.38", "Ti 1.59 -0.92 -0.38"], "nearest_slab_atoms_ang": ["Ta 0.01 2.96 -2.58", "Ta -2.57 -1.48 -2.58", "Ta 2.57 -1.49 -2.58", "Ta 0.00 0.00 -2.51", "Ta 2.52 1.45 -2.47", "Ta -2.52 1.45 -2.47", "Ta 0.00 -2.91 -2.47"]}}, "lone_adatom": {"binding_against_the_free_atom_eV": {"PBEsol": 5.67, "r²SCAN+rVV10": 5.23, "RPBE": 4.86}, "in_PBEsol": {"each_atom's_nearest_in_the_slab_ang": ["Ta 2.69, Ta 2.70, Ta 2.70"], "heights_over_the_clean_slab's_highest_atom_but_H_ang": [2.05], "largest_move_of_a_slab_atom_but_H_ang": 0.04, "bader_charge_e": 0.48, "atoms'_Hirshfeld_moments_muB": [1.5], "moment_of_the_cell_muB": 1.7, "work_function_eV": 4.07}}, "free_atom's_unpaired_electrons": {"PBEsol": 4.0, "r²SCAN+rVV10": 4.0, "RPBE": 3.7}, "bulk_metal_cohesive_energy_eV": {"PBEsol": 5.82, "r²SCAN+rVV10": 4.88, "RPBE": 4.81}, "clean_slab_in_PBEsol": {"work_function_eV": 5.13}, "other_runs": "Those of the lone adatom, the clean slab and the other references are in this pair's record of two atoms, and each smaller cluster's in its own.", "notes_on_the_results": {"doubts": ["The program questioned the state or energy of the flat cluster of 3 in r²SCAN+rVV10 (unconfirmed_state), the flat cluster in r²SCAN+rVV10 (unconfirmed_state) and the clean slab in r²SCAN+rVV10 (lower_energy_magnetic_state, unconfirmed_state).", "The clean slab is magnetic in r²SCAN+rVV10, which may be an artefact, and the energies there include whatever of that magnetism the metal quenches."]}, "run_times": ["relaxations with a learned potential, and not DFT, 5 runs (88 atoms): 1 to 19 s each on one shared H100.", "search for a cluster's structures on the learned potential PET-MAD-S v1.6.0 (88 atoms): 593 s on 8 vCPUs (AMD EPYC).", "search for a cluster's structures on the learned potential PET-OMat-S v1.0.0 (88 atoms): 627 s on 8 vCPUs (AMD EPYC).", "PBEsol points of a first look at a cluster, in the DFT code, 9 runs (88 atoms): 199 to 530 s each on 8 vCPUs (AMD EPYC, Intel Xeon).", "PBEsol points of a first look at a cluster (first steps chosen on PET-MAD-S v1.6.0, corrected to them), in the DFT code, 4 runs (88 atoms): 252 to 578 s each on 8 vCPUs (AMD EPYC).", "PBEsol points of a first look at a cluster (first steps chosen on PET-OMat-S v1.0.0, corrected to them), in the DFT code, 5 runs (88 atoms): 187 to 330 s each on 8 vCPUs (AMD EPYC).", "PBEsol points that relax a cluster, in the DFT code, 3 runs (88 atoms): 313 to 1,285 s each on 8 vCPUs (AMD EPYC, Intel Xeon).", "PBEsol points that relax a cluster (first steps chosen on PET-MAD-S v1.6.0, corrected to them), in the DFT code (88 atoms): 187 s on 8 vCPUs (Intel Xeon).", "PBEsol points that relax a cluster (first steps chosen on PET-OMat-S v1.0.0, corrected to them), in the DFT code (88 atoms): 253 s on 8 vCPUs (AMD EPYC).", "PBEsol points that relax a cluster, with the search for lower states, in the DFT code (88 atoms): 1,932 s on 16 vCPUs (Intel Xeon 6975P-C).", "PBEsol points that relax a cluster, with the search for lower states (first steps chosen on PET-OMat-S v1.0.0, corrected to them), in the DFT code (88 atoms): 592 s on 16 vCPUs (AMD EPYC).", "r²SCAN+rVV10 points that relax a cluster, with the search for lower states, in the DFT code, 2 runs (88 atoms): 5,458 to 16,459 s each on 16 vCPUs (Intel Xeon, Intel Xeon 6975P-C).", "RPBE points that relax a cluster, with the search for lower states, in the DFT code (88 atoms): 1,717 s on 16 vCPUs (Intel Xeon).", "PBEsol single points of a cluster lifted off its slab, with the search for lower states, in the DFT code, 2 runs (4 atoms): 83 to 297 s each on 8 vCPUs (AMD EPYC, Intel Xeon).", "r²SCAN+rVV10 points that relax a cluster, with the search for lower states (first steps chosen on PET-OMat-S v1.0.0, corrected to them), in the DFT code (88 atoms): 6,155 s on 16 vCPUs (Intel Xeon).", "RPBE points that relax a cluster, with the search for lower states (first steps chosen on PET-OMat-S v1.0.0, corrected to them), in the DFT code (88 atoms): 1,372 s on 16 vCPUs (AMD EPYC)."]}